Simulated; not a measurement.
{"material": "R-3c TeO₃(0001) on R-3 CaSnO₃(0001)", "family": "junctions of semiconductors and insulators", "design": {"substrate": "CaSnO3 R-3", "film": "TeO3", "fit": 1}, "method": "One abrupt interface between two stoichiometric slabs in vacuum, at 0 K, with the film strained to the substrate. Indices are on the axes of each space group's standard setting. Each crystal was relaxed beforehand in r²SCAN+rVV10 in VASP. The learned potential PET-MAD ranked its faces and endings, and with D3 chose the arrangement, and but for magnetic metals and some other magnets set the film's thinning and inner displacements and each slab's far face, which DFT holds as they are. r²SCAN+rVV10 in our DFT code (PAW, 480 eV, dipole correction) relaxed up to 6 Å on each side of the interface, and the same atoms of each slab alone, for up to three pairs of endings. The values are those of the pair with the highest work of separation less the cost of its two cuts, which is the potential's less what the bare slabs gain in DFT. Band edges are those of the unstrained bulk crystals in HSE06, plus any spin–orbit shift from r²SCAN in VASP, lined up by the atoms' potentials in each slab's middle, and followed to the interface along any field there.", "check_against_measurements": {"summary": "The valence offsets were compared with published measurements on 103 pairs, whatever face was measured, and the conduction offsets on 40, many of them derived from measured gaps. They were 0.91 and 0.93 eV off (root mean square). Half of the valence offsets were within 0.38 eV, but 19 missed by over 1 eV, and the worst by 3.9 eV. Sorted afterwards, those with a face that is said to be made neutral by a partly filled plane, or with a warning of a field, did no better than predicting no change, and those with a gap of over 6 eV were about 1.2 eV off. The work and the dipole are unchecked. About a fifth of the library was added after this comparison: most of its magnets, ordered alloys and semimetals, every crystal of over 24 atoms, and those with Pr, Nd or a noble gas.", "properties": {"valence offset": {"bar": "missed, with a mean error in a change of 0.92 eV, against a bar of 0.35 and 1.76 for predicting no change", "least_change_taken_as_resolved": "0.95 eV"}, "conduction offset": {"bar": "missed, with a mean error in a change of 0.70 eV, against a bar of 0.35 and 1.42 for predicting no change", "least_change_taken_as_resolved": "0.95 eV"}}}, "known_limit": "Our DFT code often warns that a k-mesh, which is shifted off Γ, lacks the crystal's symmetry. For 107 bulk crystals with that warning, the HSE06 gaps were within 0.1 eV of VASP's. Its effect on the slabs is untested.", "warnings": ["Nothing tests how far the two crystals would react in time, or whether this interface could be grown. Other faces, endings or oxygen contents can give very different values."], "caution": "Some of these results are doubtful; see the notes after them.", "substrate": {"formula": "CaSnO3", "space_group": "R-3", "lattice_lengths_A": [5.504, 5.504, 15.254], "face": "(0001)", "cells_in_the_ending": 1, "outer_planes_before_relaxing": "Ca, O₃ at 0.9 Å, Sn at 1.9 Å, Sn at 2.3 Å", "on_the_relaxed_bare_face": "each element's outermost atom lies at a depth of 0.0 Å for Ca, 0.6 Å for O and 1.6 Å for Sn", "hse06_gap_eV": 4.8, "r2scan_rvv10_gap_without_spin_orbit_coupling_eV": 3.74, "spin_orbit_coupling_included": true, "bare_ionisation_energy_eV": 5.34, "bare_electron_affinity_eV": 0.54}, "film": {"formula": "TeO3", "space_group": "R-3c", "lattice_lengths_A": [4.883, 4.883, 13.041], "face": "(0001)", "cells_in_the_ending": 2, "outer_planes_before_relaxing": "O₃, Te₂ at 1.1 Å, O₆ at 2.2 Å", "on_the_relaxed_bare_face": "each element's outermost atom lies at a depth of 0.0 Å for O and 1.4 Å for Te", "note": "The lattice lengths are the unstrained crystal's, and the bare levels the strained film's.", "hse06_gap_eV": 3.15, "r2scan_rvv10_gap_without_spin_orbit_coupling_eV": 2.13, "spin_orbit_coupling_included": true, "bare_ionisation_energy_eV": 11.4, "bare_electron_affinity_eV": 8.26}, "fit": "4 cells of TeO₃(0001) on 3 of CaSnO₃(0001), with [11-20] along [10-10], in 78.7 Å² and 264 atoms; the film is strained by −2.4% and −2.4% in the plane and +0.5% along its normal", "values": {"valence_offset_eV": -1.47, "conduction_offset_eV": -3.12, "work_of_separation_J_per_m2": 1.11, "shortest_distance_across_A": 2.27, "interface_dipole_eV": 4.6, "alignment": "staggered (type II), with the lower conduction edge in TeO₃ and the higher valence edge in CaSnO₃"}, "standard_errors": {"valence_offset_eV": 0.09, "conduction_offset_eV": 0.09, "interface_dipole_eV": 0.09}, "definitions": {"valence_offset_eV": "The film's valence edge less the substrate's.", "conduction_offset_eV": "The film's conduction edge less the substrate's.", "work_of_separation_J_per_m2": "The energy to part the interface into two relaxed slabs, with the film still strained.", "shortest_distance_across_A": "The shortest distance between an atom of the substrate and one of the film.", "interface_dipole_eV": "How far joining raises the film's levels against the substrate's, from where a common vacuum level puts them.", "standard_errors": "Rough allowances for tied endings, a field in a slab, charge in r²SCAN's bands or a semimetal's gap on the k-mesh. They aren't statistical, and leave out the method's own error."}, "search": ["the learned potential PET-MAD, with D3's dispersion, relaxed 64 placings of 2 pairs of endings, and has a work of separation of 1.30 J/m² for this one", "CaSnO₃ ends, before relaxing and in one cell of its face, in Ca, O₃ at 0.9 Å, Sn at 1.9 Å, Sn at 2.3 Å", "TeO₃(0001) is made neutral by a partly filled outer plane, and ends, before relaxing and in 2 cells of its face, in O₃, Te₂ at 1.1 Å, O₆ at 2.2 Å"], "other_endings": [], "bonding": "shortest distance across 2.27 Å (O–Ca, the film's atom first); contacts within 1.17 times their covalent radii and 0.7 Å of both atoms' shortest: O–Ca 7.6 per nm² at 2.27–2.78 Å", "structure": {"cell_A": [[0.0, 9.532, 0.0], [-8.255, -4.766, 0.0], [0.0, 0.0, 56.0]], "symbols": "Ca O O O Sn Sn O O O Ca Ca O O O Sn Sn O O O Ca Ca O O O Sn Sn O O O Ca Ca O O O Sn Sn O O O Ca Ca O O O Sn Sn O O O Ca Ca O O O Sn Sn O O O Ca Ca O O O Sn Sn O O O Ca Ca O O O Sn Sn O O O Ca Ca O O O Sn Sn O O O Ca Ca O O O Sn Sn O O O Ca Ca O O O Sn Sn O O O Ca Ca O O O Sn Sn O O O Ca O O O Te Te O O O O O O Te Te O O O O O O Te Te O O O O O O Te Te O O O O O O Te Te O O O O O O Te Te O O O O O O Te Te O O O O O O Te Te O O O O O O Te Te O O O O O O Te Te O O O O O O Te Te O O O O O O Te Te O O O O O O Te Te O O O O O O Te Te O O O O O O Te Te O O O O O O Te Te O O O O O O Te Te O O O O O O Te Te O O O", "substrate_atoms": 120, "positions_from_the_learned_potential_A": [[-5.5, -0.0, 7.15], [-4.43, 1.77, 7.82], [-2.07, 0.04, 7.82], [-1.75, 2.96, 7.82], [-5.5, 3.18, 8.84], [-2.75, 1.59, 9.05], [-3.85, 3.0, 10.13], [-6.18, 4.7, 10.13], [-6.48, 1.83, 10.12], [-5.5, -0.0, 11.07], [-5.5, 3.18, 11.95], [-1.63, 0.17, 12.89], [-2.09, 3.27, 12.89], [-4.54, 1.32, 12.89], [-2.75, 1.59, 13.86], [-5.5, 0.0, 14.24], [-1.12, 1.42, 15.22], [-3.42, 3.08, 15.22], [-3.71, 0.26, 15.22], [-5.5, 3.18, 16.15], [-2.75, 1.59, 17.04], [-7.13, 3.35, 17.97], [-4.84, 1.68, 17.97], [-4.54, 4.5, 17.97], [-2.75, 4.77, 18.95], [-5.5, 3.18, 19.33], [-6.63, 4.6, 20.3], [-6.17, 1.5, 20.3], [-3.71, 3.44, 20.3], [-2.75, 1.58, 21.26], [-5.52, -0.0, 22.24], [-4.38, 1.81, 22.97], [-2.12, 0.06, 22.98], [-1.74, 2.89, 23.0], [-5.51, 3.17, 24.1], [-2.75, 1.58, 24.32], [-3.79, 3.06, 25.24], [-6.22, 4.72, 25.3], [-6.43, 1.71, 25.25], [-2.86, 4.72, 26.32], [-8.25, 4.77, 7.15], [-7.18, -3.0, 7.82], [-4.82, 4.81, 7.82], [-4.5, -1.81, 7.82], [-8.25, -1.59, 8.84], [-5.5, 6.35, 9.05], [-6.6, -1.76, 10.13], [-0.67, 4.7, 10.13], [-0.98, 1.83, 10.12], [-8.25, 4.76, 11.07], [-0.0, 3.18, 11.95], [-4.38, 4.94, 12.89], [-4.84, -1.5, 12.89], [-7.29, -3.44, 12.89], [-5.5, -3.18, 13.86], [-8.26, -4.77, 14.24], [-3.88, 6.18, 15.22], [-6.17, -1.68, 15.22], [-6.47, 5.03, 15.22], [-0.0, 3.18, 16.15], [-5.5, -3.18, 17.04], [-1.63, 3.35, 17.97], [-7.59, -3.08, 17.97], [-7.29, -0.26, 17.97], [-5.5, -0.0, 18.95], [-8.26, -1.59, 19.33], [-1.12, 4.6, 20.3], [-0.67, 1.5, 20.3], [-6.47, -1.32, 20.3], [-5.5, -3.18, 21.27], [-8.25, -4.76, 22.21], [-7.14, -2.95, 23.03], [-4.89, 4.84, 22.99], [-4.5, -1.88, 22.99], [-0.0, 3.18, 24.16], [-5.51, -3.16, 24.35], [-6.51, -1.65, 25.29], [-0.81, 4.73, 25.33], [-0.96, 1.73, 25.28], [-5.42, 0.05, 26.49], [-2.75, 4.77, 7.15], [-1.68, 6.53, 7.82], [-7.57, 0.04, 7.82], [-7.26, 2.96, 7.82], [-2.75, 7.94, 8.84], [-8.25, 1.59, 9.05], [-1.1, 7.77, 10.13], [-3.42, -0.07, 10.13], [-3.73, 6.6, 10.12], [-2.75, 4.76, 11.07], [-2.75, -1.59, 11.95], [-7.13, 0.17, 12.89], [-7.59, 3.27, 12.89], [-1.79, 6.09, 12.89], [-0.0, 6.36, 13.86], [-2.75, 4.77, 14.24], [-6.63, 1.42, 15.22], [-0.67, 7.85, 15.22], [-0.96, 5.03, 15.22], [-2.75, -1.59, 16.15], [-0.0, 6.36, 17.04], [-4.38, -1.42, 17.97], [-2.09, 6.45, 17.97], [-1.79, -0.26, 17.97], [-0.0, -0.0, 18.95], [-2.75, -1.59, 19.33], [-3.88, -0.17, 20.3], [-3.42, 6.26, 20.3], [-0.96, 8.21, 20.3], [-0.01, 6.35, 21.28], [-2.76, 4.75, 22.21], [-1.63, 6.55, 23.0], [-7.65, 0.06, 23.03], [-7.27, 2.89, 23.01], [-2.74, 7.94, 24.09], [-8.26, 1.58, 24.37], [-1.03, 7.85, 25.25], [-3.53, -0.05, 25.24], [-3.69, 6.49, 25.26], [-8.22, 4.76, 26.32], [-1.29, 4.2, 48.41], [-5.5, 0.14, 48.85], [-5.52, 3.74, 48.62], [-5.5, 5.08, 47.39], [-5.52, 0.14, 47.08], [-5.53, 3.46, 46.09], [-6.9, 1.1, 46.28], [-4.06, 0.98, 46.26], [-1.37, 5.7, 46.1], [-2.74, 3.33, 46.14], [-3.99, 5.68, 46.3], [-6.82, 2.64, 45.01], [-2.8, 4.88, 45.02], [-4.06, -0.62, 43.97], [-2.79, 1.8, 43.89], [-5.49, 1.78, 43.93], [-4.13, 4.13, 43.88], [-2.81, 6.51, 43.98], [-1.36, 4.19, 43.95], [-4.13, -2.2, 42.81], [-4.14, 2.56, 42.77], [-4.14, 5.75, 41.69], [-5.5, 3.36, 41.69], [-2.77, 3.35, 41.69], [-4.14, 0.99, 41.69], [-5.5, -1.41, 41.69], [-6.89, 0.97, 41.69], [-5.51, 4.95, 40.6], [-5.51, 0.18, 40.6], [-2.75, 1.76, 39.51], [-1.39, 4.16, 39.52], [-4.12, 4.16, 39.52], [-2.75, 6.52, 39.51], [-5.52, 1.77, 39.52], [-4.12, -0.6, 39.52], [-6.88, 2.57, 38.42], [-2.76, 4.95, 38.42], [-6.89, 0.99, 37.32], [-4.12, 5.74, 37.32], [-1.39, 5.73, 37.32], [-2.76, 3.37, 37.32], [-4.12, 0.97, 37.32], [-5.52, 3.35, 37.32], [-4.13, -2.2, 36.23], [-4.13, 2.57, 36.23], [-1.38, 4.14, 35.15], [-4.15, -0.61, 35.15], [-6.88, -0.6, 35.15], [-5.5, 1.76, 35.15], [-4.15, 4.16, 35.15], [-2.75, 1.78, 35.15], [-5.5, 4.95, 34.04], [-5.51, 0.18, 34.03], [-5.55, 3.37, 32.94], [-6.82, 0.98, 32.86], [-4.15, 0.96, 32.88], [-1.43, 5.79, 32.88], [-2.75, 3.33, 32.98], [-4.12, 5.7, 32.88], [-6.85, 2.57, 31.77], [-2.75, 4.85, 31.82], [-4.13, -0.52, 30.68], [-2.7, 1.77, 30.64], [-5.53, 1.87, 30.55], [-4.16, 4.07, 30.8], [-2.76, 6.41, 30.49], [-1.42, 4.19, 30.68], [-4.18, -2.16, 29.81], [-4.02, 2.57, 29.5], [-3.36, 3.83, 28.35], [-4.23, 1.21, 28.29], [-6.8, 0.57, 28.27], [-5.42, -2.94, 48.41], [-1.37, 7.29, 48.85], [-1.39, 1.36, 48.62], [-1.37, 2.7, 47.39], [-1.39, 7.29, 47.08], [-1.4, 1.08, 46.09], [-2.78, -1.28, 46.28], [-8.19, 3.36, 46.26], [-5.5, -1.45, 46.1], [-6.87, -3.82, 46.14], [-8.11, -1.47, 46.3], [-2.69, 0.26, 45.01], [-6.93, -2.27, 45.02], [-8.18, 1.76, 43.97], [-6.92, 4.18, 43.89], [-1.36, -0.6, 43.93], [-0.0, 1.75, 43.88], [-6.94, -0.64, 43.98], [-5.49, -2.96, 43.95], [-8.25, 0.19, 42.81], [-0.01, 0.18, 42.77], [-0.01, 3.37, 41.69], [-1.37, 0.97, 41.69], [-6.89, -3.8, 41.69], [-0.01, 8.14, 41.69], [-1.37, 5.74, 41.69], [-2.77, -1.42, 41.69], [-1.38, 2.57, 40.6], [-1.38, 7.33, 40.6], [-6.88, 4.14, 39.51], [-5.52, -2.99, 39.52], [-8.25, -2.99, 39.52], [-6.88, -0.62, 39.51], [-1.39, -0.61, 39.52], [-8.25, 1.78, 39.52], [-2.76, 0.18, 38.42], [-6.88, -2.2, 38.42], [-2.76, -1.39, 37.32], [-8.25, -1.41, 37.32], [-5.52, -1.42, 37.32], [-6.89, -3.78, 37.32], [-8.25, 3.36, 37.32], [-1.39, 0.97, 37.32], [-0.01, 4.95, 36.23], [-0.01, 0.18, 36.23], [-5.5, -3.01, 35.15], [-0.02, 6.54, 35.15], [-2.75, 6.55, 35.15], [-1.38, -0.62, 35.15], [-0.02, 1.77, 35.15], [-6.88, 4.16, 35.15], [-1.38, 2.57, 34.08], [-1.38, 7.33, 34.02], [-1.39, 0.99, 32.97], [-2.72, -1.38, 32.86], [-0.01, 8.08, 32.86], [-5.56, -1.4, 32.88], [-6.85, -3.79, 32.92], [-0.04, 3.36, 32.95], [-2.72, 0.25, 31.84], [-6.97, -2.22, 31.85], [-8.18, 1.76, 30.63], [-6.86, 4.14, 30.61], [-1.49, -0.55, 30.61], [-0.04, 1.67, 30.82], [-6.88, -0.75, 30.6], [-5.6, -3.02, 30.64], [-8.14, 0.22, 29.48], [-8.25, -4.63, 29.56], [-7.75, -3.42, 28.28], [-0.37, 8.34, 28.34], [-4.26, -2.1, 28.02]], "relaxed_positions_A": [[-5.5, -0.0, 7.15], [-4.43, 1.77, 7.82], [-2.07, 0.04, 7.82], [-1.75, 2.96, 7.82], [-5.5, 3.18, 8.84], [-2.75, 1.59, 9.05], [-3.85, 3.0, 10.13], [-6.18, 4.7, 10.13], [-6.48, 1.83, 10.12], [-5.5, -0.0, 11.07], [-5.5, 3.18, 11.95], [-1.63, 0.17, 12.89], [-2.09, 3.27, 12.89], [-4.54, 1.32, 12.89], [-2.75, 1.59, 13.86], [-5.5, 0.0, 14.24], [-1.12, 1.42, 15.22], [-3.42, 3.08, 15.22], [-3.71, 0.26, 15.22], [-5.5, 3.18, 16.15], [-2.75, 1.59, 17.04], [-7.13, 3.35, 17.97], [-4.84, 1.68, 17.97], [-4.54, 4.5, 17.97], [-2.75, 4.77, 18.95], [-5.5, 3.18, 19.33], [-6.63, 4.6, 20.3], [-6.17, 1.5, 20.3], [-3.71, 3.44, 20.3], [-2.75, 1.58, 21.2], [-5.5, -0.0, 22.17], [-4.36, 1.8, 22.99], [-2.1, 0.06, 23.0], [-1.72, 2.9, 23.02], [-5.49, 3.18, 24.1], [-2.73, 1.58, 24.32], [-3.76, 3.06, 25.23], [-6.2, 4.72, 25.31], [-6.41, 1.72, 25.27], [-2.82, 4.72, 26.33], [-8.25, 4.77, 7.15], [-7.18, -3.0, 7.82], [-4.82, 4.81, 7.82], [-4.5, -1.81, 7.82], [-8.25, -1.59, 8.84], [-5.5, 6.35, 9.05], [-6.6, -1.76, 10.13], [-0.67, 4.7, 10.13], [-0.98, 1.83, 10.12], [-8.25, 4.76, 11.07], [0.0, 3.18, 11.95], [-4.38, 4.94, 12.89], [-4.84, -1.5, 12.89], [-7.29, -3.44, 12.89], [-5.5, -3.18, 13.86], [-8.26, -4.77, 14.24], [-3.88, 6.18, 15.22], [-6.17, -1.68, 15.22], [-6.47, 5.03, 15.22], [0.0, 3.18, 16.15], [-5.5, -3.18, 17.04], [-1.63, 3.35, 17.97], [-7.59, -3.08, 17.97], [-7.29, -0.26, 17.97], [-5.5, 0.0, 18.95], [-8.26, -1.59, 19.33], [-1.12, 4.6, 20.3], [-0.67, 1.5, 20.3], [-6.47, -1.32, 20.3], [-5.5, -3.18, 21.22], [-8.24, -4.76, 22.16], [-7.13, -2.96, 23.06], [-4.87, 4.84, 23.01], [-4.49, -1.87, 23.02], [0.02, 3.19, 24.18], [-5.49, -3.16, 24.36], [-6.48, -1.65, 25.32], [-0.77, 4.73, 25.34], [-0.96, 1.76, 25.3], [-5.36, 0.07, 26.54], [-2.75, 4.77, 7.15], [-1.68, 6.53, 7.82], [-7.57, 0.04, 7.82], [-7.26, 2.96, 7.82], [-2.75, 7.94, 8.84], [-8.25, 1.59, 9.05], [-1.1, 7.77, 10.13], [-3.42, -0.07, 10.13], [-3.73, 6.6, 10.12], [-2.75, 4.76, 11.07], [-2.75, -1.59, 11.95], [-7.13, 0.17, 12.89], [-7.59, 3.27, 12.89], [-1.79, 6.09, 12.89], [0.0, 6.36, 13.86], [-2.75, 4.77, 14.24], [-6.63, 1.42, 15.22], [-0.67, 7.85, 15.22], [-0.96, 5.03, 15.22], [-2.75, -1.59, 16.15], [0.0, 6.36, 17.04], [-4.38, -1.42, 17.97], [-2.09, 6.45, 17.97], [-1.79, -0.26, 17.97], [0.0, 0.0, 18.95], [-2.75, -1.59, 19.33], [-3.88, -0.17, 20.3], [-3.42, 6.26, 20.3], [-0.96, 8.21, 20.3], [-0.0, 6.36, 21.22], [-2.75, 4.76, 22.16], [-1.62, 6.55, 23.02], [-7.62, 0.06, 23.04], [-7.25, 2.9, 23.02], [-2.73, 7.94, 24.11], [-8.23, 1.57, 24.36], [-1.01, 7.83, 25.26], [-3.47, -0.05, 25.27], [-3.68, 6.5, 25.27], [-8.22, 4.77, 26.31], [-1.35, 4.2, 48.35], [-5.55, 0.13, 48.79], [-5.57, 3.74, 48.55], [-5.55, 5.07, 47.33], [-5.57, 0.13, 47.02], [-5.58, 3.45, 46.02], [-6.96, 1.1, 46.22], [-4.11, 0.97, 46.19], [-1.42, 5.7, 46.04], [-2.8, 3.32, 46.08], [-4.04, 5.67, 46.24], [-6.87, 2.64, 44.95], [-2.85, 4.87, 44.96], [-4.11, -0.62, 43.91], [-2.84, 1.79, 43.83], [-5.54, 1.78, 43.86], [-4.18, 4.13, 43.82], [-2.86, 6.5, 43.91], [-1.41, 4.18, 43.89], [-4.18, -2.2, 42.75], [-4.19, 2.56, 42.71], [-4.19, 5.75, 41.63], [-5.55, 3.35, 41.63], [-2.82, 3.35, 41.63], [-4.19, 0.98, 41.63], [-5.55, -1.41, 41.63], [-6.95, 0.96, 41.63], [-5.56, 4.94, 40.54], [-5.56, 0.18, 40.54], [-2.8, 1.75, 39.45], [-1.45, 4.15, 39.45], [-4.18, 4.16, 39.45], [-2.8, 6.52, 39.45], [-5.57, 1.77, 39.45], [-4.18, -0.61, 39.45], [-6.94, 2.56, 38.36], [-2.81, 4.94, 38.36], [-6.94, 0.98, 37.26], [-4.17, 5.74, 37.26], [-1.44, 5.73, 37.26], [-2.81, 3.37, 37.26], [-4.17, 0.97, 37.26], [-5.57, 3.35, 37.26], [-4.19, -2.21, 36.17], [-4.19, 2.56, 36.17], [-1.43, 4.14, 35.08], [-4.2, -0.61, 35.08], [-6.93, -0.61, 35.08], [-5.56, 1.75, 35.08], [-4.2, 4.15, 35.08], [-2.8, 1.78, 35.08], [-5.55, 4.94, 33.96], [-5.57, 0.17, 33.96], [-5.64, 3.36, 32.9], [-6.85, 0.98, 32.8], [-4.19, 0.93, 32.86], [-1.51, 5.79, 32.84], [-2.8, 3.34, 32.98], [-4.17, 5.67, 32.84], [-6.9, 2.55, 31.69], [-2.79, 4.82, 31.76], [-4.18, -0.52, 30.66], [-2.76, 1.8, 30.69], [-5.56, 1.88, 30.48], [-4.22, 4.03, 30.8], [-2.83, 6.4, 30.44], [-1.46, 4.17, 30.72], [-4.23, -2.14, 29.78], [-4.04, 2.57, 29.46], [-3.48, 3.91, 28.36], [-4.02, 1.2, 28.29], [-6.75, 0.6, 28.25], [-5.47, -2.95, 48.35], [-1.42, 7.28, 48.79], [-1.44, 1.35, 48.55], [-1.42, 2.69, 47.33], [-1.44, 7.28, 47.02], [-1.45, 1.07, 46.02], [-2.83, -1.29, 46.22], [-8.24, 3.35, 46.19], [-5.55, -1.45, 46.04], [-6.92, -3.83, 46.08], [-8.17, -1.48, 46.24], [-2.74, 0.25, 44.95], [-6.98, -2.28, 44.96], [-8.23, 1.76, 43.91], [-6.97, 4.17, 43.83], [-1.41, -0.61, 43.86], [-0.05, 1.75, 43.82], [-6.99, -0.64, 43.91], [-5.54, -2.97, 43.89], [-8.31, 0.18, 42.75], [-0.06, 0.17, 42.71], [-0.06, 3.37, 41.63], [-1.42, 0.97, 41.63], [-6.95, -3.8, 41.63], [-0.06, 8.13, 41.63], [-1.42, 5.74, 41.63], [-2.82, -1.42, 41.63], [-1.43, 2.56, 40.54], [-1.43, 7.33, 40.54], [-6.93, 4.14, 39.45], [-5.57, -3.0, 39.45], [-8.3, -2.99, 39.45], [-6.93, -0.63, 39.45], [-1.45, -0.61, 39.45], [-8.3, 1.78, 39.45], [-2.81, 0.18, 38.36], [-6.94, -2.21, 38.36], [-2.81, -1.4, 37.26], [-8.3, -1.41, 37.26], [-5.57, -1.42, 37.26], [-6.94, -3.78, 37.26], [-8.3, 3.35, 37.26], [-1.44, 0.96, 37.26], [-0.06, 4.94, 36.17], [-0.06, 0.18, 36.17], [-5.56, -3.01, 35.08], [-0.07, 6.54, 35.08], [-2.8, 6.54, 35.08], [-1.43, -0.63, 35.08], [-0.07, 1.77, 35.08], [-6.93, 4.16, 35.08], [-1.44, 2.56, 34.01], [-1.43, 7.33, 33.95], [-1.46, 0.98, 32.95], [-2.76, -1.37, 32.82], [-0.06, 8.04, 32.8], [-5.64, -1.38, 32.82], [-6.88, -3.76, 32.87], [-0.08, 3.33, 32.92], [-2.76, 0.25, 31.79], [-7.05, -2.2, 31.76], [-8.2, 1.72, 30.58], [-6.92, 4.14, 30.58], [-1.56, -0.54, 30.55], [-0.1, 1.62, 30.8], [-6.99, -0.79, 30.48], [-5.65, -3.01, 30.59], [-8.18, 0.26, 29.29], [-8.3, -4.65, 29.51], [-7.77, -3.43, 28.27], [-0.38, 8.32, 28.32], [-4.31, -2.05, 28.0]], "largest_force_eV_per_A": 0.047}, "notes_on_the_results": {"warnings": ["The slab of TeO₃ carries a field, by which its levels are put 0.58 eV higher at the interface than in its middle. The values are less sure for that.", "Alone, the slab of TeO₃ has states deep in its gap, as a face that isn't fully reconstructed does. Its bare levels, the dipole and the work may therefore be far from a real surface's, and so may the line-up where the crystals hardly bond.", "The joined cell has next to no gap in r²SCAN, so the offsets depend on how the states there are filled.", "The joined cell has rearranged, moving an atom of O in TeO₃ by 2.1 Å, and another search could end elsewhere.", "Alone, the slab of TeO₃ has rearranged, moving an atom of O by 1.6 Å. Its bare levels are that slab's, and the work is measured against it."]}, "run_times": ["structure search with the learned potential PET-MAD and D3 (264 atoms): 1,276 s on 16 vCPUs (AMD EPYC).", "r²SCAN+rVV10 potentials and edges of a bulk crystal in our DFT code, 2 runs (8 to 10 atoms): 6 to 7 s each on 16 vCPUs (AMD EPYC, Intel Xeon).", "HSE06 band edges of a bulk crystal in our DFT code, 2 runs (8 to 10 atoms): 11 to 25 s each on 16 vCPUs (AMD EPYC, Intel Xeon).", "r²SCAN+rVV10 relaxation of a slab in our DFT code, 3 runs (120 to 264 atoms): 173 to 1,298 s each on 16 vCPUs (AMD EPYC, Intel Xeon).", "r²SCAN+rVV10 single point of a slab in our DFT code (264 atoms): 408 s on 60 vCPUs (AMD EPYC).", "r²SCAN+rVV10 single point of a slab in our DFT code, 2 runs (120 to 144 atoms): 74 to 193 s each on 16 vCPUs (AMD EPYC, Intel Xeon)."]}